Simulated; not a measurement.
{"material": "P6₃/mmc C(0001) on P-4m2 InGaSb₂(100) [zincblende (110)]", "family": "metals on semiconductors and insulators", "design": {"substrate": "InGaSb2", "film": "C P6_3/mmc", "fit": 1}, "method": "One abrupt interface between two stoichiometric slabs in vacuum, at 0 K, with the film strained to the substrate. Indices are on the axes of each space group's standard setting. Each crystal was relaxed beforehand in r²SCAN+rVV10 in VASP. The learned potential PET-MAD ranked its faces and endings, and with D3 chose the arrangement, and but for magnetic metals and some other magnets set the film's thinning and inner displacements and each slab's far face, which DFT holds as they are. r²SCAN+rVV10 in our DFT code (PAW, 480 eV, dipole correction) relaxed up to 6 Å on each side of the interface, and the same atoms of each slab alone, for up to three pairs of endings. The values are those of the pair with the highest work of separation less the cost of its two cuts, which is the potential's less what the bare slabs gain in DFT. Band edges are those of the unstrained bulk crystals in HSE06, plus any spin–orbit shift from r²SCAN in VASP, lined up by the atoms' potentials in each slab's middle, and followed to the interface along any field there.", "check_against_measurements": {"summary": "The barriers were compared with published measurements on 249 pairs, whatever face was measured and with a pair's two barriers related by its measured gap, and were 0.45 eV off for electrons and 0.53 for holes (root mean square), with the largest misses on wide gaps. Their differences between two substrates under one metal beat predicting none, though for electrons only narrowly without the gaps of over 5 eV, but those between two metals on one substrate didn't: they were 0.44 eV off against 0.38, though 70% of those measured at 0.2 eV or more had the right sign. The works were compared with those of 62 pairs, mostly from liquid drops on ceramics or glass and then raised by 28% (the median by which the solid metals' calculated surface energies exceed their liquids' measured surface tensions), and were 0.76 J/m² too high on average, most of all on nitrides, SiC and diamond, and their differences were worse than predicting none (1.04 against 0.54 J/m²). The dipole is unchecked. Where two metals' barriers were calculated to differ by 0.65 eV or more, the measured difference was typically a third of that, so a ranking of metals is the calculation's, and may not hold in real contacts. The 25 electron barriers that were calculated at 0.6 eV or less, with 1.5 eV or more for holes, were 0.5 eV too low on average. About a fifth of the library was added after this comparison: most of its magnets, ordered alloys and semimetals, every crystal of over 24 atoms, and those with Pr, Nd or a noble gas. Eleven electron barriers with those metals, seven of them Cr's, were then 0.77 eV off, or 0.43 without Cr on BN, which was 2.2 eV too low. Three more were stopped unfinished.", "properties": {"electron barrier": {"bar": "missed, with an error in a change of substrate of 0.63 eV, against a bar of 0.40 and 1.31 for predicting no change", "least_change_taken_as_resolved": "0.65 eV"}, "hole barrier": {"bar": "missed, with an error in a change of substrate of 0.80 eV, against a bar of 0.40 and 1.71 for predicting no change", "least_change_taken_as_resolved": "0.8 eV"}}, "failed": {"a barrier's change between two metals on one substrate": "an error of 0.44 eV, against a bar of 0.40 and 0.38 for predicting no change", "work of separation": "an error in a change of 1.04 J/m², against a bar of 0.45 and 0.54 for predicting no change"}}, "known_limit": "Against measurements of liquid metals on crystals with a gap, this method's works of separation did worse than predicting no change. They are those of ideal, clean faces, and can be many times the measured ones, above all on diamond, SiC and nitrides.", "warnings": ["Under this face, InGaSb₂'s ordered cell has planes with unlike shares of In and Ga, where a random alloy's are alike. So its bare levels and the values belong to this ordering and ending, and needn't be the alloy's.", "InGaSb₂ is a small ordered cell, which stands for a crystal whose mixed atoms are usually disordered. Its gap and band edges may differ from a random one's by a few tenths of an eV.", "Nothing tests how far the two crystals would react in time, or whether this interface could be grown. Other faces, endings or oxygen contents can give very different values."], "caution": "Some of these results are doubtful; see the notes after them.", "substrate": {"formula": "InGaSb2", "space_group": "P-4m2", "lattice_lengths_A": [4.445, 4.445, 6.388], "face": "(100)", "cells_in_the_ending": 1, "outer_planes_before_relaxing": "InSb, GaSb at 2.2 Å", "on_the_relaxed_bare_face": "each element's outermost atom lies at a depth of 0.0 Å for Sb, 0.7 Å for In and 2.4 Å for Ga", "hse06_gap_eV": 0.11, "r2scan_rvv10_gap_without_spin_orbit_coupling_eV": 0.06, "spin_orbit_coupling_included": true, "bare_ionisation_energy_eV": 4.44, "bare_electron_affinity_eV": 4.32}, "film": {"formula": "C", "space_group": "P6_3/mmc", "lattice_lengths_A": [2.456, 2.456, 6.64], "face": "(0001)", "cells_in_the_ending": 1, "outer_planes_before_relaxing": "C₂, C₂ at 3.3 Å", "note": "The lattice lengths are the unstrained crystal's, and the bare levels the strained film's.", "bare_work_function_eV": 4.21}, "fit": "11 cells of C(0001) on 2 of InGaSb₂(100), with [5-4-10] along [001], in 56.8 Å² and 128 atoms; the film is strained by +2.3% and −3.4% in the plane and −0.1% along its normal", "values": {"electron_barrier_eV": 0.1, "hole_barrier_eV": 0.01, "work_of_separation_J_per_m2": 0.23, "shortest_distance_across_A": 3.66, "interface_dipole_eV": -0.21}, "standard_errors": {"work_of_separation_J_per_m2": 0.01, "electron_barrier_eV": 0.21, "hole_barrier_eV": 0.21, "interface_dipole_eV": 0.2, "shortest_distance_across_A": 0.02}, "definitions": {"electron_barrier_eV": "The substrate's conduction edge less the Fermi level.", "hole_barrier_eV": "The Fermi level less the substrate's valence edge.", "work_of_separation_J_per_m2": "The energy to part the interface into two relaxed slabs, with the film still strained.", "shortest_distance_across_A": "The shortest distance between an atom of the substrate and one of the film.", "interface_dipole_eV": "How far joining raises the film's levels against the substrate's, from where a common vacuum level puts them.", "standard_errors": "Rough allowances for tied endings, a field in a slab, charge in r²SCAN's bands or a semimetal's gap on the k-mesh. They aren't statistical, and leave out the method's own error."}, "search": ["the learned potential PET-MAD, with D3's dispersion, relaxed 32 placings of 2 pairs of endings, and has a work of separation of 0.12 J/m² for this one", "InGaSb₂ ends, before relaxing and in one cell of its face, in InSb, GaSb at 2.2 Å", "C ends, before relaxing and in one cell of its face, in C₂, C₂ at 3.3 Å", "InGaSb₂'s indices are on its ordered cell's axes, and its (100) is the (110) face of its parent zincblende"], "other_endings": ["in the same DFT with InGaSb₂ ending in GaSb, InSb at 2.2 Å, which ranks 0.02 J/m² behind: electron barrier 0.00 eV, hole barrier 0.11 eV, dipole −0.26 eV and work of separation 0.21 J/m², with a bare ionisation energy of 4.58 eV for InGaSb₂ and C–Sb nearest across (its joined cell's furthest atom, of Ga, moved 0.69 Å; less sure, for charge in r²SCAN's own bands)", "another pair of endings ties with the first, in this ranking or in the potential's alone, so its values could have come first"], "bonding": "shortest distance across 3.66 Å (C–Sb, the film's atom first); contacts within 1.17 times their covalent radii and 0.7 Å of both atoms' shortest: none", "structure": {"cell_A": [[0.0, 6.388, 0.0], [-8.889, 0.0, 0.0], [0.0, 0.0, 48.0]], "symbols": "Ga Sb In Sb Ga Sb In Sb Ga Sb In Sb Ga Sb In Sb Ga Sb In Sb Ga Sb In Sb Ga Sb In Sb Ga Sb In Sb Ga Sb In Sb Ga Sb In Sb C C C C C C C C C C C C C C C C C C C C C C C C C C C C C C C C C C C C C C C C C C C C C C C C C C C C C C C C C C C C C C C C C C C C C C C C C C C C C C C C C C C C C C C C", "substrate_atoms": 40, "positions_from_the_learned_potential_A": [[-2.23, 2.76, 7.39], [-4.45, 1.56, 6.53], [-4.44, 0.08, 8.96], [-2.22, 4.74, 9.12], [-2.22, 3.19, 11.29], [-4.44, 1.71, 11.29], [-4.44, 0.0, 13.51], [-2.22, 4.68, 13.51], [-2.22, 3.19, 15.74], [-4.44, 1.71, 15.74], [-4.44, 0.0, 17.96], [-2.22, 4.68, 17.96], [-2.22, 3.19, 20.18], [-4.44, 1.71, 20.18], [-4.45, 6.39, 22.4], [-2.23, 4.67, 22.4], [-2.23, 3.25, 24.69], [-4.45, 1.75, 24.61], [-4.45, 5.93, 26.3], [-2.22, 4.46, 27.06], [-6.67, 2.76, 7.39], [-0.0, 1.56, 6.53], [-8.89, 0.08, 8.96], [-6.67, 4.74, 9.12], [-6.67, 3.19, 11.29], [0.0, 1.71, 11.29], [0.0, 0.0, 13.51], [-6.67, 4.68, 13.51], [-6.67, 3.19, 15.74], [0.0, 1.71, 15.74], [0.0, 0.0, 17.96], [-6.67, 4.68, 17.96], [-6.67, 3.19, 20.18], [0.0, 1.71, 20.18], [-0.0, 6.39, 22.4], [-6.67, 4.67, 22.4], [-6.67, 3.25, 24.69], [-0.01, 1.75, 24.61], [-0.01, 5.93, 26.29], [-6.67, 4.46, 27.05], [-4.85, 5.45, 41.47], [-5.11, 0.42, 41.47], [-4.85, 5.38, 37.93], [-6.2, 5.75, 37.93], [-4.87, 5.48, 34.47], [-5.13, 0.45, 34.48], [-4.92, 5.41, 31.04], [-6.27, 5.79, 31.04], [-6.46, 0.8, 41.47], [-6.73, 2.17, 41.47], [-6.47, 0.73, 37.93], [-7.82, 1.11, 37.93], [-6.48, 0.83, 34.48], [-6.75, 2.19, 34.48], [-6.53, 0.77, 31.03], [-7.88, 1.14, 31.03], [-5.66, 3.13, 41.47], [-5.92, 4.49, 41.47], [-5.66, 3.05, 37.93], [-7.01, 3.43, 37.93], [-5.68, 3.15, 34.48], [-5.94, 4.52, 34.47], [-5.72, 3.09, 31.03], [-7.08, 3.47, 31.03], [-8.89, 0.22, 41.47], [-0.26, 1.59, 41.47], [-0.0, 0.15, 37.93], [-1.35, 0.53, 37.93], [-0.02, 0.25, 34.48], [-0.28, 1.61, 34.48], [-0.07, 0.19, 31.03], [-1.42, 0.57, 31.03], [-8.08, 2.55, 41.47], [-8.34, 3.91, 41.47], [-8.08, 2.47, 37.93], [-0.54, 2.85, 37.93], [-8.1, 2.57, 34.48], [-8.36, 3.94, 34.47], [-8.15, 2.51, 31.03], [-0.61, 2.89, 31.03], [-7.27, 4.87, 41.47], [-7.54, 6.23, 41.47], [-7.27, 4.8, 37.93], [-8.63, 5.17, 37.93], [-7.29, 4.9, 34.47], [-7.55, 6.26, 34.48], [-7.34, 4.83, 31.04], [-8.69, 5.21, 31.04], [-2.42, 6.03, 41.47], [-2.69, 1.01, 41.47], [-2.42, 5.96, 37.93], [-3.78, 6.33, 37.93], [-2.44, 6.06, 34.48], [-2.71, 1.03, 34.48], [-2.5, 6.0, 31.03], [-3.84, 6.37, 31.03], [-1.62, 1.96, 41.47], [-1.88, 3.33, 41.47], [-1.62, 1.89, 37.93], [-2.97, 2.27, 37.93], [-1.64, 1.99, 34.48], [-1.9, 3.36, 34.47], [-1.68, 1.93, 31.02], [-3.04, 2.31, 31.02], [-0.81, 4.29, 41.47], [-1.07, 5.65, 41.47], [-0.81, 4.21, 37.93], [-2.16, 4.59, 37.93], [-0.83, 4.31, 34.47], [-1.09, 5.68, 34.47], [-0.88, 4.25, 31.04], [-2.23, 4.63, 31.04], [-4.04, 1.38, 41.47], [-4.3, 2.75, 41.47], [-4.04, 1.31, 37.93], [-5.39, 1.69, 37.93], [-4.06, 1.41, 34.48], [-4.32, 2.78, 34.48], [-4.11, 1.35, 31.02], [-5.46, 1.73, 31.02], [-3.23, 3.71, 41.47], [-3.5, 5.07, 41.47], [-3.23, 3.63, 37.93], [-4.58, 4.01, 37.93], [-3.25, 3.73, 34.47], [-3.52, 5.1, 34.47], [-3.3, 3.67, 31.03], [-4.65, 4.05, 31.04]], "relaxed_positions_A": [[-2.23, 2.76, 7.39], [-4.45, 1.56, 6.53], [-4.44, 0.08, 8.96], [-2.22, 4.74, 9.12], [-2.22, 3.19, 11.29], [-4.44, 1.71, 11.29], [-4.44, 0.0, 13.51], [-2.22, 4.68, 13.51], [-2.22, 3.19, 15.74], [-4.44, 1.71, 15.74], [-4.44, 0.0, 17.96], [-2.22, 4.68, 17.96], [-2.22, 3.19, 20.18], [-4.44, 1.71, 20.18], [-4.44, 6.39, 22.42], [-2.22, 4.66, 22.43], [-2.22, 3.23, 24.71], [-4.44, 1.72, 24.68], [-4.45, 5.94, 26.43], [-2.23, 4.41, 27.11], [-6.67, 2.76, 7.39], [-0.0, 1.56, 6.53], [-8.89, 0.08, 8.96], [-6.67, 4.74, 9.12], [-6.67, 3.19, 11.29], [0.0, 1.71, 11.29], [0.0, 0.0, 13.51], [-6.67, 4.68, 13.51], [-6.67, 3.19, 15.74], [0.0, 1.71, 15.74], [0.0, 0.0, 17.96], [-6.67, 4.68, 17.96], [-6.67, 3.19, 20.18], [0.0, 1.71, 20.18], [0.0, 6.39, 22.42], [-6.66, 4.66, 22.43], [-6.67, 3.23, 24.71], [-0.0, 1.72, 24.67], [0.0, 5.93, 26.41], [-6.67, 4.41, 27.11], [-4.9, 5.54, 40.98], [-5.16, 0.51, 40.98], [-4.9, 5.46, 37.44], [-6.25, 5.84, 37.44], [-4.86, 5.52, 34.11], [-5.13, 0.49, 34.11], [-4.91, 5.46, 30.74], [-6.26, 5.85, 30.75], [-6.51, 0.89, 40.98], [-6.78, 2.25, 40.98], [-6.52, 0.82, 37.44], [-7.87, 1.2, 37.44], [-6.48, 0.87, 34.11], [-6.75, 2.24, 34.11], [-6.52, 0.82, 30.74], [-7.87, 1.2, 30.74], [-5.71, 3.21, 40.98], [-5.97, 4.58, 40.98], [-5.71, 3.14, 37.44], [-7.06, 3.52, 37.44], [-5.67, 3.19, 34.11], [-5.94, 4.56, 34.11], [-5.71, 3.14, 30.76], [-7.06, 3.52, 30.76], [-8.94, 0.31, 40.98], [-0.31, 1.67, 40.98], [-0.05, 0.24, 37.44], [-1.4, 0.61, 37.44], [-0.01, 0.29, 34.11], [-0.28, 1.65, 34.11], [-0.06, 0.24, 30.74], [-1.41, 0.62, 30.74], [-8.13, 2.63, 40.98], [-8.39, 4.0, 40.98], [-8.13, 2.56, 37.44], [-0.59, 2.94, 37.44], [-8.1, 2.61, 34.11], [-8.36, 3.98, 34.11], [-8.14, 2.56, 30.75], [-0.6, 2.94, 30.75], [-7.32, 4.96, 40.98], [-7.59, 6.32, 40.98], [-7.32, 4.88, 37.44], [-8.68, 5.26, 37.44], [-7.29, 4.94, 34.11], [-7.55, 6.3, 34.11], [-7.33, 4.88, 30.76], [-8.68, 5.26, 30.75], [-2.47, 6.12, 40.98], [-2.74, 1.09, 40.98], [-2.48, 6.04, 37.44], [-3.83, 6.42, 37.44], [-2.44, 6.09, 34.11], [-2.7, 1.07, 34.11], [-2.48, 6.04, 30.75], [-3.83, 6.42, 30.74], [-1.67, 2.05, 40.98], [-1.93, 3.42, 40.98], [-1.67, 1.98, 37.44], [-3.02, 2.36, 37.44], [-1.63, 2.03, 34.11], [-1.9, 3.39, 34.11], [-1.67, 1.98, 30.74], [-3.02, 2.36, 30.74], [-0.86, 4.37, 40.98], [-1.12, 5.74, 40.98], [-0.86, 4.3, 37.44], [-2.21, 4.68, 37.44], [-0.82, 4.35, 34.11], [-1.08, 5.72, 34.11], [-0.86, 4.3, 30.76], [-2.22, 4.68, 30.76], [-4.09, 1.47, 40.98], [-4.35, 2.84, 40.98], [-4.09, 1.4, 37.44], [-5.44, 1.78, 37.44], [-4.05, 1.45, 34.11], [-4.32, 2.81, 34.11], [-4.09, 1.4, 30.74], [-5.45, 1.78, 30.74], [-3.28, 3.79, 40.98], [-3.55, 5.16, 40.98], [-3.28, 3.72, 37.44], [-4.64, 4.1, 37.44], [-3.25, 3.77, 34.11], [-3.51, 5.14, 34.11], [-3.29, 3.72, 30.75], [-4.64, 4.1, 30.75]], "largest_force_eV_per_A": 0.121}, "notes_on_the_results": {"warnings": ["r²SCAN inverts InGaSb₂'s bands, at least with spin–orbit coupling, so its shifts are those of its p and s levels at Γ, which were told apart once beforehand. Its edges are less sure for that.", "The Fermi level has reached r²SCAN's own conduction band, whose carriers hold it back, so the barriers are less sure. The edges are read just behind the relaxed atoms.", "C has few states at its Fermi level, which its faces, strain or doping can therefore move, and it's calculated without spin–orbit coupling. On this k-mesh its slab shows a gap of 0.20 eV, within which that level is unsure, and the standard errors allow half of it."]}, "run_times": ["structure search with the learned potential PET-MAD and D3 (128 atoms): 508 s on 16 vCPUs (Intel Xeon).", "r²SCAN+rVV10 potentials and edges of a bulk crystal in our DFT code (4 atoms): 4 s on 16 vCPUs (AMD EPYC).", "HSE06 band edges of a bulk crystal in our DFT code (4 atoms): 6 s on 16 vCPUs (AMD EPYC).", "r²SCAN+rVV10 relaxation of a slab in our DFT code, 7 runs (40 to 128 atoms): 41 to 2,786 s each on 16 vCPUs (AMD EPYC, Intel Xeon).", "r²SCAN+rVV10 single point of a slab in our DFT code, 2 runs (128 atoms): 313 to 617 s each on 60 vCPUs (AMD EPYC, Intel Xeon).", "r²SCAN+rVV10 single point of a slab in our DFT code, 3 runs (40 to 88 atoms): 165 to 233 s each on 16 vCPUs (Intel Xeon)."]}